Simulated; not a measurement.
{"property": "wetting of a surface by a metal: the energies of its first pseudomorphic layers", "metal": "Os", "substrate": "Mo(100)", "series": ["Whole layers on Mo(100), by the metal", "Whole layers of Os, by the substrate"], "slab": "The slab was cut from the bulk crystal, and its lowest 2 atoms are held. Its cell has 10 atoms.", "method": "Plane-wave PAW DFT, with a dipole correction, a 15×15 k-mesh and 0.15 eV of Gaussian smearing, from which the energies are extrapolated to none. r²SCAN+rVV10 (cutoff 570 eV) chose the structures. PBEsol (420 eV), rev-vdW-DF2 (420 eV) and RPBE (420 eV) relaxed those again wherever they give a value, with no wider search. Each of these has its own lattice constant. In the DFT code each final energy had a search for lower electronic states with collinear spins, which doesn't try every magnetic order. There is no spin–orbit, zero-point or thermal term, and no vibrations were calculated. The free atom is in each method's lowest state, which needn't be the real atom's.", "search": "Each layer has one atom in the face's smallest cell. It was relaxed from each deep hollow of the best stack so far. Each method then relaxed the best again from a shifted start with no symmetry, while the other places may be saddles. The buried layer began as the first, with its atom and the substrate's top one swapped. The face's smallest cell allows nothing with a longer period, such as a slightly denser or looser layer, a dislocation, a ripple, or an alloy or antiferromagnetic order within a layer, any of which could lie lower. The clean face is unreconstructed too, which favours wetting where the real one reconstructs.", "definitions": "A layer's energy is the best stack's with it less the best without it, for each atom, over the unstrained bulk metal. If the first is negative, a whole layer is lower than large islands on this bare surface, so the metal wets it in equilibrium. If it's positive, this pseudomorphic layer alone doesn't wet.", "known_errors": "This method missed our own mark against measurements. In r²SCAN+rVV10 the first layer's sign gave the observed growth in 29 of 35 pairs, and wrongly said 'wets' in 1 and 'does not wet' in 5, while guessing that metals alone are wetted gets 29. Most of the latter misses are cobalt's. Real growth needn't be in equilibrium, and no nitride or carbide was among those pairs. On twelve of their own faces, metals' layers, which should be zero, were within 0.04 eV of it (about 1% of their cohesive energies). The smallest cell can hold a layer that isn't stable. Growing a stack layer by layer can miss a lower one. ", "doubts": ["Some of these results are doubtful; see the notes after them."], "layers'_energies_over_the_bulk_metal_eV": {"layer 1": {"r²SCAN+rVV10": 0.04, "PBEsol": 0.09, "rev-vdW-DF2": 0.03, "RPBE": 0.0}, "layer 2": {"r²SCAN+rVV10": 1.19, "PBEsol": 1.16, "rev-vdW-DF2": 1.13, "RPBE": 1.08}, "layer 3": {"r²SCAN+rVV10": 0.86, "PBEsol": 0.89, "rev-vdW-DF2": 0.84, "RPBE": 0.82}}, "agreement_on_the_sign": {"layer 1": "too close to tell, as a value is within 0.04 eV of zero", "layer 2": "all 4 methods agree", "layer 3": "all 4 methods agree"}, "first_layer's_change_of_the_surface_energy_J_per_m2": {"r²SCAN+rVV10": 0.07, "PBEsol": 0.15, "rev-vdW-DF2": 0.05, "RPBE": 0.01}, "first_layer's_binding_against_free_atoms_eV": {"r²SCAN+rVV10": 8.52, "PBEsol": 9.37, "rev-vdW-DF2": 8.68, "RPBE": 7.59}, "first_layer_buried_under_the_substrate's_top_layer_over_lying_on_it_eV": {"r²SCAN+rVV10": 0.4, "PBEsol": 0.36, "rev-vdW-DF2": 0.39, "RPBE": 0.39}, "free_atom's_unpaired_electrons": {"r²SCAN+rVV10": 4.0, "PBEsol": 4.0, "rev-vdW-DF2": 4.0, "RPBE": 4.0}, "bulk_metal_cohesive_energy_eV": {"r²SCAN+rVV10": 8.56, "PBEsol": 9.46, "rev-vdW-DF2": 8.71, "RPBE": 7.59}, "in_r²SCAN+rVV10": {"surface_cell_ang": [[3.143, 0.0], [0.0, 3.143]], "bulk_metal": "hcp, with a = 2.731 Å and c = 4.309 Å", "principal_strains_of_the_layers_percent": {"against bcc (100) at the same volume per atom": [3.7, 3.7]}, "clean_slab": {"work_function_eV": 3.92}, "with 1 layer": {"neighbours_beneath_from_the_first_layer_up": ["4 Mo at 2.54 Å and 1 Mo at 2.90 Å, and straight above Mo at a depth of 2.89 Å"], "bader_charges_from_the_first_layer_up_e": [-0.72], "Hirshfeld_moments_from_the_first_layer_up_muB": [-0.01], "top_layer's_d_band_centre_within_-10_to_8_eV_of_the_Fermi_level_eV": -1.62, "work_function_eV": 4.63, "atoms_ang": ["Mo 0.000 0.000 2.000", "Mo 1.572 1.572 3.572", "Mo 0.000 0.000 5.116", "Mo 1.571 1.571 6.706", "Mo -0.001 -0.001 8.263", "Mo 1.571 1.571 9.853", "Mo -0.001 -0.001 11.398", "Mo 1.570 1.570 13.020", "Mo -0.002 -0.002 14.535", "Mo 1.570 1.570 16.196", "Os 3.142 3.142 17.430"]}, "with 2 layers": {"neighbours_beneath_from_the_first_layer_up": ["4 Mo at 2.74 Å and 1 Mo at 3.14 Å, and straight above Mo at a depth of 3.14 Å", "4 Os at 2.49 Å and 1 Mo at 2.73 Å, and straight above Mo at a depth of 2.73 Å"], "bader_charges_from_the_first_layer_up_e": [-0.29, -0.17], "Hirshfeld_moments_from_the_first_layer_up_muB": [0.01, 0.01], "top_layer's_d_band_centre_within_-10_to_8_eV_of_the_Fermi_level_eV": -1.92, "work_function_eV": 4.7, "atoms_ang": ["Mo 0.000 0.000 2.000", "Mo 1.572 1.572 3.572", "Mo 0.000 0.000 5.136", "Mo 1.572 1.572 6.696", "Mo 0.001 0.001 8.288", "Mo 1.573 1.573 9.841", "Mo 0.002 0.002 11.430", "Mo 1.574 1.574 12.981", "Mo 0.002 0.002 14.581", "Mo 1.574 1.574 16.111", "Os 3.145 3.145 17.717", "Os 4.717 4.717 18.841"]}, "with 3 layers": {"neighbours_beneath_from_the_first_layer_up": ["4 Mo at 2.66 Å and 1 Mo at 3.04 Å, and straight above Mo at a depth of 3.04 Å", "4 Os at 2.77 Å and 1 Mo at 3.12 Å, and straight above Mo at a depth of 3.12 Å", "4 Os at 2.49 Å and 1 Os at 2.78 Å, and straight above Os at a depth of 2.78 Å"], "bader_charges_from_the_first_layer_up_e": [-0.53, 0.02, -0.07], "Hirshfeld_moments_from_the_first_layer_up_muB": [0.13, 0.45, 0.26], "top_layer's_d_band_centre_within_-10_to_8_eV_of_the_Fermi_level_eV": -1.93, "work_function_eV": 4.55, "atoms_ang": ["Mo 0.000 0.000 2.000", "Mo 1.572 1.572 3.572", "Mo 0.000 0.000 5.126", "Mo 1.571 1.571 6.703", "Mo -0.001 -0.001 8.276", "Mo 1.570 1.570 9.849", "Mo -0.002 -0.002 11.416", "Mo 1.569 1.569 13.000", "Mo -0.003 -0.003 14.553", "Mo 1.568 1.568 16.126", "Os 3.140 3.140 17.592", "Os 4.711 4.711 19.242", "Os 6.282 6.282 20.370"]}, "with the buried layer": {"top_atoms_ang": ["Mo 1.571 1.571 13.020", "Mo 0.000 0.000 14.488", "Os 1.571 1.571 16.209", "Mo 3.143 3.143 17.445"]}}, "notes_on_the_results": {"doubts": ["The clean slab is magnetic in r²SCAN+rVV10, which may be an artefact, and the energies there include whatever of that magnetism the metal quenches."]}, "run_times": ["r²SCAN+rVV10 relaxation of a bulk metal in the DFT code, 2 runs (1 to 2 atoms): 9 to 18 s each on 8 vCPUs (AMD EPYC).", "r²SCAN+rVV10 relaxation of a clean slab (10 atoms): 305 s on 16 vCPUs (AMD EPYC).", "r²SCAN+rVV10 relaxation of whole layers, with the search for lower states, in the DFT code, 4 runs (11 to 13 atoms): 516 to 862 s each on 8 vCPUs (AMD EPYC).", "r²SCAN+rVV10 relaxation of whole layers from a shifted start, with no symmetry, in the DFT code, 8 runs (11 to 13 atoms): 234 to 896 s each on 8 vCPUs (AMD EPYC).", "PBEsol relaxation of a bulk metal in the DFT code, 2 runs (1 to 2 atoms): 7 to 9 s each on 8 vCPUs (AMD EPYC).", "PBEsol relaxation of a clean slab (10 atoms): 18 s on 16 vCPUs (AMD EPYC).", "PBEsol relaxation of whole layers, with the search for lower states, in the DFT code, 4 runs (11 to 13 atoms): 124 to 183 s each on 8 vCPUs (AMD EPYC, Intel Xeon).", "PBEsol relaxation of whole layers from a shifted start, with no symmetry, in the DFT code, 4 runs (11 to 13 atoms): 65 to 104 s each on 8 vCPUs (AMD EPYC).", "rev-vdW-DF2 relaxation of a bulk metal in the DFT code, 2 runs (1 to 2 atoms): 7 to 17 s each on 8 vCPUs (AMD EPYC).", "rev-vdW-DF2 relaxation of a clean slab (10 atoms): 24 s on 16 vCPUs (AMD EPYC).", "rev-vdW-DF2 relaxation of whole layers, with the search for lower states, in the DFT code, 4 runs (11 to 13 atoms): 125 to 180 s each on 8 vCPUs (AMD EPYC).", "rev-vdW-DF2 relaxation of whole layers from a shifted start, with no symmetry, in the DFT code, 4 runs (11 to 13 atoms): 86 to 124 s each on 8 vCPUs (AMD EPYC).", "RPBE relaxation of a bulk metal in the DFT code, 2 runs (1 to 2 atoms): 7 to 9 s each on 8 vCPUs (AMD EPYC).", "RPBE relaxation of a clean slab (10 atoms): 20 s on 16 vCPUs (AMD EPYC).", "RPBE relaxation of whole layers, with the search for lower states, in the DFT code, 4 runs (11 to 13 atoms): 151 to 174 s each on 8 vCPUs (AMD EPYC).", "RPBE relaxation of whole layers from a shifted start, with no symmetry, in the DFT code, 4 runs (11 to 13 atoms): 70 to 125 s each on 8 vCPUs (AMD EPYC).", "r²SCAN+rVV10 single point of a clean slab, with the search for lower states, in the DFT code (10 atoms): 292 s on 16 vCPUs (AMD EPYC).", "r²SCAN+rVV10 states of a free atom in the DFT code (1 atoms): 363 s on 8 vCPUs (AMD EPYC).", "PBEsol single point of a clean slab, with the search for lower states, in the DFT code (10 atoms): 52 s on 16 vCPUs (AMD EPYC).", "PBEsol states of a free atom in the DFT code (1 atoms): 23 s on 8 vCPUs (AMD EPYC).", "rev-vdW-DF2 single point of a clean slab, with the search for lower states, in the DFT code (10 atoms): 54 s on 16 vCPUs (AMD EPYC).", "rev-vdW-DF2 states of a free atom in the DFT code (1 atoms): 43 s on 8 vCPUs (AMD EPYC).", "RPBE single point of a clean slab, with the search for lower states, in the DFT code (10 atoms): 62 s on 16 vCPUs (AMD EPYC).", "RPBE states of a free atom in the DFT code (1 atoms): 55 s on 8 vCPUs (AMD EPYC)."]}